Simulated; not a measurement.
{"series": "H at the Σ3 (111)[1-10] symmetric tilt boundary of fcc metals", "what_changes": "the host", "about": "These values are gathered from the members' own records, and the series may have further members that aren't given here. A pair of members is compared in the methods that have both. The methods disagree on it if two put it in opposite orders, each by more than any stated margin, and it's otherwise too close to tell if one is within that margin. Signs are counted likewise. A percentage is null where the mean size is within the margin. Agreement between methods doesn't show that they're right.", "quantities": [{"quantity": "segregation energy, in eV: the guest's lowest form at the boundary less its lowest in the bulk, so negative where it's bound", "methods_and_checks": ["r²SCAN relaxations, from a learned potential's search, with the other methods as single points on those structures, scaled to their own lattices. They're at 0 K, with one guest in a small periodic cell. In our tests on 14 cases in metals, twice the area moved the lowest segregation energy by 0.04 eV on average (6% of the mean size, and at most 0.20 eV), and the change in the work of separation by 0.05 eV on average (5% of the mean size, and at most 0.39 eV). Harder searches on other potentials found a form over 0.05 eV lower, in the bulk or at the boundary, in none of 40 random cases, and on the faces in 1 of 40. This sort missed its lab check, of segregation energies in metals. Differences between guests' enthalpies in one metal were off by 0.43 eV, or 139% of their measured size. The median of three of our higher-energy boundaries stood for a polycrystal. Ours is the lowest site's energy at 0 K, while a measurement is made hot, and averages over many sites."], "members": [{"member": "Al", "r²SCAN": -0.03, "PBEsol": -0.05, "RPBE": -0.03}, {"member": "Cu", "r²SCAN": -0.01, "PBEsol": -0.01, "RPBE": 0.0}, {"member": "Rh", "r²SCAN": 0.0, "PBEsol": 0.01, "RPBE": 0.01}, {"member": "Ir", "r²SCAN": -0.01, "PBEsol": 0.0, "RPBE": 0.0}], "agreement": {"margin": 0.05, "all methods": {"on_each_member's_sign": {"agree": 0, "disagree": 0, "too_close_to_tell": 4}, "on_each_pair's_order": {"agree": 0, "disagree": 0, "too_close_to_tell": 6}}, "PBEsol against r²SCAN": {"on_each_member's_sign": {"agree": 0, "disagree": 0, "too_close_to_tell": 4}, "on_each_pair's_order": {"agree": 0, "disagree": 0, "too_close_to_tell": 6}, "mean_difference": 0.0, "mean_absolute_difference_as_percent_of_the_mean_size": null, "mean_absolute_difference_in_changes_between_members_as_percent_of_their_mean_size": null}, "RPBE against r²SCAN": {"on_each_member's_sign": {"agree": 0, "disagree": 0, "too_close_to_tell": 4}, "on_each_pair's_order": {"agree": 0, "disagree": 0, "too_close_to_tell": 6}, "mean_difference": 0.0075, "mean_absolute_difference_as_percent_of_the_mean_size": null, "mean_absolute_difference_in_changes_between_members_as_percent_of_their_mean_size": null}}}, {"quantity": "change in the ideal work of separation, in eV for each guest, when the boundary is parted into two free faces, with the guest in its lowest form on or just under either face", "methods_and_checks": ["r²SCAN relaxations, from a learned potential's search, with the other methods as single points on those structures, scaled to their own lattices. They're at 0 K, with one guest in a small periodic cell. In our tests on 14 cases in metals, twice the area moved the lowest segregation energy by 0.04 eV on average (6% of the mean size, and at most 0.20 eV), and the change in the work of separation by 0.05 eV on average (5% of the mean size, and at most 0.39 eV). Harder searches on other potentials found a form over 0.05 eV lower, in the bulk or at the boundary, in none of 40 random cases, and on the faces in 1 of 40. This sort passed its lab check, of the sign of a guest's effect on cohesion in metals. Most of those measurements are loose, and the size of the change is unchecked."], "members": [{"member": "Al", "r²SCAN": -0.56, "PBEsol": -0.44, "RPBE": -0.48}, {"member": "Cu", "r²SCAN": -0.76, "PBEsol": -0.67, "RPBE": -0.65}, {"member": "Rh", "note": "In r²SCAN, on the faces, the cell without the guest is magnetic, which may be an artefact.", "r²SCAN": -0.87, "PBEsol": -0.82, "RPBE": -0.77}, {"member": "Ir", "r²SCAN": -1.62, "PBEsol": -1.44, "RPBE": -1.48}], "agreement": {"margin": 0.05, "all methods": {"on_each_member's_sign": {"agree": 4, "disagree": 0}, "on_each_pair's_order": {"agree": 6, "disagree": 0}}, "PBEsol against r²SCAN": {"on_each_member's_sign": {"agree": 4, "disagree": 0}, "on_each_pair's_order": {"agree": 6, "disagree": 0}, "mean_difference": 0.11, "mean_absolute_difference_as_percent_of_the_mean_size": 11.5, "mean_absolute_difference_in_changes_between_members_as_percent_of_their_mean_size": 12.8}, "RPBE against r²SCAN": {"on_each_member's_sign": {"agree": 4, "disagree": 0}, "on_each_pair's_order": {"agree": 6, "disagree": 0}, "mean_difference": 0.108, "mean_absolute_difference_as_percent_of_the_mean_size": 11.3, "mean_absolute_difference_in_changes_between_members_as_percent_of_their_mean_size": 5.8}}}]}